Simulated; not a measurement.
{"formula": "V4MoS8", "space_group": "P6_3/mmc", "property": "a calculation that gave no result", "of": {"calculation": "magnetocrystalline anisotropy", "settings": {"functional": "r2SCAN", "self-consistent": false}}, "method": {"name": "magnetocrystalline anisotropy, for the crystal as relaxed in r²SCAN", "program": "dft"}, "notes": ["The remaining notes are on the crystal's structure and ground state.", "Without a U, r²SCAN can turn an insulating sulfide or selenide with moments into a metal, as r²SCAN did GaV₄S₈ in our tests, though most such metals had no gap in HSE06 either.", "r²SCAN can give a metal moments that are too large, or that the real one lacks, and can choose the wrong order."], "caution": "The crystal's structure or ground state is in some doubt; see the notes after the results.", "structure": {"cell": {"a": 6.437, "c": 12.025}, "sites": [["Mo", "2a", 0, 0, 0], ["V", "2b", 0, 0, 0.25], ["V", "6h", 0.4919, 0.9838, 0.25], ["S", "4f", "1/3", "2/3", 0.1248], ["S", "12k", 0.1675, 0.335, 0.6298]], "relaxed_in": "r²SCAN", "starting_structure": "a guess, made by putting other elements into a known structure and scaling its cell"}, "ground_state": {"method": "r²SCAN", "program": "dft", "energy_above_hull_meV_per_atom": 128, "magnetic_order": "ferrimagnetic", "kind_of_order_is_decided_in_this_method": false}, "notes_on_the_results": {"notes": ["The anisotropy is not settled, since the spins' response to spin–orbit coupling comes out unstable. An unstable response may be the method's fault, or the calculated collinear order may be no minimum.", "The remaining notes are on the crystal's structure and ground state.", "The magnetic order is undecided, since the lowest states are too close to rank with confidence.", "In its magnetic order, a distortion shifts atoms by up to 0.01 Å, which is averaged out in the structure that is given."]}, "run_times": {"this_calculation": ["r²SCAN single point with force-theorem magnetic anisotropy, stopped by an error, 3 runs (26 atoms, 108 k-points, spin-polarised): 4.2 to 7.1 min each on 16 vCPUs (AMD EPYC), summing to 16 min."]}}